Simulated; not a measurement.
{"formula": "Bi6ZnO4(AsO4)4", "space_group": "P1", "property": "band gap", "method": {"name": "HSE06, without phonons or spin–orbit coupling, but for the values that name the coupling", "program": "dft", "known_error": "In our tests on 56 compounds of Tl, Pb or Bi, HSE06 without spin–orbit coupling missed the measured gap by 0.5 eV on average, and was usually too wide."}, "notes": ["HSE06's band edges were sought on its k-mesh, at points where the ground state's bands lie at or near their edges, and where its own levels pointed to a narrower gap. So a place that symmetry doesn't fix is usually taken from those bands, and is only rough.", "The change that spin–orbit coupling makes to the gap is from HSE06 made self-consistent with it.", "HSE06's band edges weren't searched for again with the coupling, so its gap with that may really be narrower.", "In our tests on 16 gaps under 4 eV, HSE06 with the coupling was 0.2 eV narrower than measured on average, and it can be 1 eV narrower in an ionic crystal.", "Coordinates of k are in the reciprocal axes of the conventional cell."], "caution": "The crystal's structure or ground state is in some doubt; see the notes after the results.", "structure": {"cell": {"a": 7.033, "b": 7.654, "c": 9.458, "alpha": 105.22, "beta": 95.47, "gamma": 112.55}, "sites": [["Bi", "1a", 0, 0, 0], ["Bi", "1a", 0.0526, 0.6395, 0.5483], ["Bi", "1a", 0.2096, 0.0744, 0.398], ["Bi", "1a", 0.6036, 0.4841, 0.7426], ["Bi", "1a", 0.7486, 0.9145, 0.5849], ["Bi", "1a", 0.8397, 0.5704, 0.1494], ["Zn", "1a", 0.4851, 0.773, 0.0287], ["As", "1a", 0.0661, 0.388, 0.8334], ["As", "1a", 0.3436, 0.5266, 0.2883], ["As", "1a", 0.4529, 0.0377, 0.8358], ["As", "1a", 0.7295, 0.1553, 0.3218], ["O", "1a", 0.0303, 0.4311, 0.0099], ["O", "1a", 0.0645, 0.1613, 0.7637], ["O", "1a", 0.0643, 0.8802, 0.178], ["O", "1a", 0.1521, 0.6085, 0.3086], ["O", "1a", 0.2429, 0.2725, 0.2249], ["O", "1a", 0.2991, 0.9369, 0.9483], ["O", "1a", 0.307, 0.5623, 0.8344], ["O", "1a", 0.3254, 0.9602, 0.6536], ["O", "1a", 0.4754, 0.5977, 0.4685], ["O", "1a", 0.5006, 0.6262, 0.1783], ["O", "1a", 0.5146, 0.0113, 0.3692], ["O", "1a", 0.5555, 0.2901, 0.9034], ["O", "1a", 0.6402, 0.9492, 0.828], ["O", "1a", 0.7209, 0.0442, 0.1381], ["O", "1a", 0.7404, 0.6885, 0.9597], ["O", "1a", 0.7473, 0.3899, 0.3567], ["O", "1a", 0.8511, 0.7379, 0.6917], ["O", "1a", 0.874, 0.3988, 0.7169], ["O", "1a", 0.947, 0.1773, 0.4329], ["O", "1a", 0.9511, 0.8129, 0.4363]], "relaxed_in": "r²SCAN", "starting_structure": "a guess, made by putting other elements into another crystal's structure, and relaxing or resizing it with learned potentials"}, "values": {"band_gap_eV": 4.67, "gap_type": "indirect", "valence_top_at": "Γ", "conduction_bottom_at": "near k = (0.42, 0.14, −0.14)", "least_direct_gap_eV": 4.73, "least_direct_gap_at": "near k = (0.42, 0.14, −0.14)", "band_gap_with_spin_orbit_eV": 4.16, "least_direct_gap_with_spin_orbit_eV": 4.22}, "ground_state": {"method": "r²SCAN", "program": "dft", "energy_above_hull_meV_per_atom": 0, "band_gap_eV": 3.85, "band_gap_with_spin_orbit_eV": 3.38, "magnetic_order": "none"}, "notes_on_the_results": {"notes": ["The remaining notes are on the crystal's structure and ground state.", "The ground state's band edges weren't searched for again with spin–orbit coupling, so its gap with that may be too wide."]}, "run_times": {"this_property": ["HSE06 single point with band energies, 2 runs (31 atoms): 36 s (12 k-points, bands at 1 k-point) and 88 s (18 k-points, bands at 9 k-points) on 16 vCPUs (AMD EPYC).", "HSE06+SOC single point with band energies (31 atoms, 12 k-points, bands at 1 k-point): 3.1 min on 32 vCPUs (AMD EPYC).", "Together these used 2.2 vCPU-hours."]}}